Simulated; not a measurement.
{"formula": "CsCaCuH4", "space_group": "P2_1/m", "property": "effective masses", "method": {"name": "r²SCAN without spin–orbit coupling or phonons, as the bare bands' conductivity masses, averaged over each edge's carriers at 300 K", "program": "The DFT code and BoltzTraP2 26.3.1", "known_error": "In our tests against HSE06 with spin–orbit coupling, r²SCAN's mean masses were 8% off for the electrons of 12 semiconductors and 13% off for the holes of nine, which were mostly too light."}, "notes": ["A carrier's mass is the harmonic mean over directions.", "The distance to the next band is the least at one k-point, among the states within 0.1 eV of the edge.", "Coordinates of k are in the reciprocal axes of the conventional cell.", "The remaining notes are on the crystal's structure and ground state.", "The gap in r²SCAN is typically 20 to 30% too narrow, by our tests."], "values": {"electron_mass_mₑ": 0.91, "electron_masses_by_direction_mₑ": {"at 25° from the normal to the bc plane": 0.7, "along b": 0.79, "at 5° from [10−1]": 1.7}, "electron_density_of_states_mass_mₑ": 0.97, "effective_density_of_conduction_states_at_300_K_per_cm3": 2.4e+19, "conduction_bottom_at": "Γ", "distance_to_the_next_conduction_band_eV": 0.65, "hole_mass_mₑ": 2.1, "hole_masses_by_direction_mₑ": {"normal to the ab plane": 1.1, "along a": 3.4, "along b": 4.4}, "hole_density_of_states_mass_mₑ": 3.8, "effective_density_of_valence_states_at_300_K_per_cm3": 1.9e+20, "valence_top_at": "zone-boundary point k = (0.5, 0, 0)", "distance_to_the_next_valence_band_eV": 0.14}, "structure": {"cell": {"a": 5.255, "b": 5.468, "c": 8.066, "beta": 98.73}, "sites": [["Cs", "2e", 0.2436, 0.25, 0.4047], ["Ca", "2e", 0.7178, 0.25, 0.9823], ["Cu", "2e", 0.1932, 0.25, 0.8323], ["H", "2e", 0.1871, 0.25, 0.0323], ["H", "2e", 0.9049, 0.25, 0.7314], ["H", "4f", 0.3673, 0.0154, 0.7985]], "relaxed_in": "r²SCAN", "starting_structure": "a guess, made by putting other elements into another crystal's structure, and relaxing or resizing it with learned potentials"}, "ground_state": {"method": "r²SCAN", "program": "dft", "energy_above_hull_meV_per_atom": 0, "magnetic_order": "none"}, "run_times": {"this_property": ["r²SCAN single point with band energies, 5 runs (14 atoms, 48 k-points): from 5 s (bands at 266 k-points) to 9 s (bands at 320 k-points) on 16 vCPUs, summing to 33 s.", "r²SCAN single point with band energies (14 atoms, 48 k-points, bands at 1 k-point): 8 s on 4 vCPUs (Intel Xeon).", "BoltzTraP2, band interpolation and Boltzmann transport (14 atoms, 5 bands, 600 irreducible k-points): 6 s on 4 vCPUs (Intel Xeon).", "Together these used 9.7 vCPU-minutes."]}}